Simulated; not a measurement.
{"series": "Adsorption of the compounds MCl4 on bare rutile TiO₂(110)", "what_changes": "the central atom M", "about": "These values are gathered from the members' own records, and the series may have further members that aren't given here. A pair of members is compared in the methods that have both. The methods disagree on it if two put it in opposite orders, each by more than any stated margin, and it's otherwise too close to tell if one is within that margin. Signs are counted likewise. A percentage is null where the mean size is within the margin. Agreement between methods doesn't show that they're right.", "quantities": [{"quantity": "adsorption energy, in eV", "methods_and_checks": ["Plane-wave PAW DFT, with one adsorbate in a periodic slab's cell. A learned potential proposed the poses, r²SCAN+rVV10 relaxed the best, and the other functionals took its lowest structure, which they relaxed again on metals and left as it was elsewhere, so another form may be lower in them. Each value is for the lowest structure found in which the adsorbate stays whole, counted from the clean slab and the free adsorbate, and is negative for binding. A member that reacted in every start, or in effect in its lowest structure, is missing. Reactions weren't searched for and no barrier was calculated, so a member with no remark on a lower product may be only metastable too. Members can also differ in their cell, as each one's coverage shows, and unlike surfaces in their slab's thickness and in how fully they're ended."], "members": [{"member": "SiCl4", "note": "0.9 per nm²; Cl bonded to the surface's Ti at 2.95 Å; the search also met a lower product of a reaction, at -2.05 eV in r²SCAN+rVV10; its class is unchecked against measurements", "r²SCAN+rVV10": -0.73, "rev-vdW-DF2": -0.58, "RPBE-D3": -0.57, "HSE06-D3": -0.93, "ωB97M-V": -0.79}, {"member": "TiCl4", "note": "0.9 per nm²; Cl bonded to the surface's Ti at 2.95 Å; the search also met a lower product of a reaction, at -2.05 eV in r²SCAN+rVV10; its class is unchecked against measurements", "r²SCAN+rVV10": -0.77, "rev-vdW-DF2": -0.61, "RPBE-D3": -0.66, "HSE06-D3": -1.02, "ωB97M-V": -0.82}, {"member": "ZrCl4", "note": "0.9 per nm²; Zr bonded to the surface's O at 2.10 Å; the search also met a lower product of a reaction, at -3.08 eV in r²SCAN+rVV10; its class is unchecked against measurements", "r²SCAN+rVV10": -2.27, "rev-vdW-DF2": -1.86, "RPBE-D3": -1.58, "HSE06-D3": -2.59, "ωB97M-V": -2.41}, {"member": "HfCl4", "note": "0.9 per nm²; Hf bonded to the surface's O at 2.07 Å; the search also met a lower product of a reaction, at -3.15 eV in r²SCAN+rVV10; its class is unchecked against measurements", "r²SCAN+rVV10": -2.22, "rev-vdW-DF2": -1.8, "RPBE-D3": -1.48, "HSE06-D3": -2.52, "ωB97M-V": -2.36}], "agreement": {"margin": 0.05, "all methods": {"on_each_member's_sign": {"agree": 4, "disagree": 0}, "on_each_pair's_order": {"agree": 4, "disagree": 0, "too_close_to_tell": 2}}, "rev-vdW-DF2 against r²SCAN+rVV10": {"on_each_member's_sign": {"agree": 4, "disagree": 0}, "on_each_pair's_order": {"agree": 4, "disagree": 0, "too_close_to_tell": 2}, "mean_difference": 0.285, "mean_absolute_difference_as_percent_of_the_mean_size": 19.0, "mean_absolute_difference_in_changes_between_members_as_percent_of_their_mean_size": 17.5}, "RPBE-D3 against r²SCAN+rVV10": {"on_each_member's_sign": {"agree": 4, "disagree": 0}, "on_each_pair's_order": {"agree": 4, "disagree": 0, "too_close_to_tell": 2}, "mean_difference": 0.425, "mean_absolute_difference_as_percent_of_the_mean_size": 28.4, "mean_absolute_difference_in_changes_between_members_as_percent_of_their_mean_size": 39.9}, "HSE06-D3 against r²SCAN+rVV10": {"on_each_member's_sign": {"agree": 4, "disagree": 0}, "on_each_pair's_order": {"agree": 4, "disagree": 0, "too_close_to_tell": 2}, "mean_difference": -0.267, "mean_absolute_difference_as_percent_of_the_mean_size": 17.9, "mean_absolute_difference_in_changes_between_members_as_percent_of_their_mean_size": 6.8}, "ωB97M-V against r²SCAN+rVV10": {"on_each_member's_sign": {"agree": 4, "disagree": 0}, "on_each_pair's_order": {"agree": 4, "disagree": 0, "too_close_to_tell": 2}, "mean_difference": -0.0975, "mean_absolute_difference_as_percent_of_the_mean_size": 6.5, "mean_absolute_difference_in_changes_between_members_as_percent_of_their_mean_size": 5.8}}}]}